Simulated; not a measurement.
{"series": "Pairs of a vacancy of Al with a defect on a site of Al in wurtzite AlN, at the charge -3", "what_changes": "the partner", "about": "These values are gathered from the members' own records, and the series may have further members that aren't given here. A pair of members is compared in the methods that have both. The methods disagree on it if two put it in opposite orders, each by more than any stated margin, and it's otherwise too close to tell if one is within that margin. Signs are counted likewise. A percentage is null where the mean size is within the margin. Agreement between methods doesn't show that they're right.", "quantities": [{"quantity": "the relaxation volume with the Fermi level tied to the valence band's edge, in Å³", "methods_and_checks": ["Plane-wave PAW DFT, from supercells' stresses, with each method on its own lattice. Against measurements, and as a share of their mean size, HSE06 missed the volumes of 12 dopants in Si, Ge, GaAs and diamond by 20% on average, the pressure shifts of 16 levels in Si, Ge, GaAs and InP by 19%, and the traceless dipoles of 6 defects in Si and diamond by 26%, with every clear sign right. Most of those levels' shifts are largely the band's own. No other host was checked, and so no oxide or nitride."], "members": [{"member": "B on a site of Al", "HSE06": -3.1, "DD-r²SCAN": -3.0, "r²SCAN": -3.3}, {"member": "Sc on a site of Al", "HSE06": 12.3, "DD-r²SCAN": 12.2, "r²SCAN": 12.0}, {"member": "Y on a site of Al", "HSE06": 17.2, "DD-r²SCAN": 17.2, "r²SCAN": 17.0}], "agreement": {"margin": 0.7, "all methods": {"on_each_member's_sign": {"agree": 3, "disagree": 0}, "on_each_pair's_order": {"agree": 3, "disagree": 0}}, "DD-r²SCAN against HSE06": {"on_each_member's_sign": {"agree": 3, "disagree": 0}, "on_each_pair's_order": {"agree": 3, "disagree": 0}, "mean_difference": 0.0, "mean_absolute_difference_as_percent_of_the_mean_size": 0.6, "mean_absolute_difference_in_changes_between_members_as_percent_of_their_mean_size": 1.0}, "r²SCAN against HSE06": {"on_each_member's_sign": {"agree": 3, "disagree": 0}, "on_each_pair's_order": {"agree": 3, "disagree": 0}, "mean_difference": -0.233, "mean_absolute_difference_as_percent_of_the_mean_size": 2.1, "mean_absolute_difference_in_changes_between_members_as_percent_of_their_mean_size": 0.5}}}]}